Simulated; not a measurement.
{"formula": "La2Ir2Au", "space_group": "Immm", "property": "plasma frequency and Fermi velocity", "method": {"name": "r²SCAN", "program": "The DFT code and BoltzTraP2 26.3.1", "known_error": "In our tests on 28 metals, its plasma frequencies missed the measured ones by 13% in the median and were mostly too high, most of all in the magnets Fe and FeSn, at 1.7 and 2.6 times the measured."}, "notes": ["BoltzTraP2 interpolated the bands from 298 irreducible k-points. The sums over the Fermi surface are at 300 K, without spin–orbit coupling. The plasma frequency is Drude's, unscreened. All electrons are taken to have one mean free path λ, which isn't calculated. Correlations that make electrons heavier are left out."], "structure": {"cell": {"a": 4.606, "b": 5.826, "c": 8.432}, "sites": [["La", "4i", 0, 0, 0.2931], ["Ir", "4g", 0, 0.2754, 0], ["Au", "2b", 0, 0.5, 0.5]], "relaxed_in": "r²SCAN", "starting_structure": "a guess, made by putting other elements into a known structure and scaling its cell"}, "values": {"plasma_frequency_eV": 3.72, "rms_fermi_velocity_1e5_m_per_s": 4.5, "resistivity_times_mean_free_path_1e-16_ohm_m2": 17.6, "lowest_plasma_frequency_eV": 3.34, "highest_plasma_frequency_eV": 3.98, "resistivity_times_mean_free_path_along_best_axis_1e-16_ohm_m2": 15.7, "resistivity_times_mean_free_path_along_worst_axis_1e-16_ohm_m2": 20.6}, "ground_state": {"method": "r²SCAN", "program": "dft", "energy_above_hull_meV_per_atom": 88, "magnetic_order": "none"}, "notes_on_the_results": {"notes": ["The plasma frequency is 3.98 eV along c, 3.82 along a and 3.34 along b, with a root mean square of 3.72. On their own k-mesh, these sums have 0.59 states per eV and atom at the Fermi level.", "The resistivity times λ is 15.7 × 10⁻¹⁶ Ω m² along c, 17.1 along a and 20.6 along b, with a harmonic mean of 17.6."]}, "run_times": {"this_property": ["r²SCAN single point with band energies, 2 runs (5 atoms, 576 k-points): 17 s (bands at 115 k-points) and 20 s (bands at 298 k-points) on 4 vCPUs (AMD EPYC).", "r²SCAN single point with band energies (5 atoms, 576 k-points, bands at 320 k-points): 8 s on 16 vCPUs (AMD EPYC).", "BoltzTraP2, band interpolation and Boltzmann transport, 2 runs (5 atoms, 5 bands): 3 s (115 irreducible k-points) and 4 s (298 irreducible k-points) on 4 vCPUs (AMD EPYC).", "Together these used 5.1 vCPU-minutes."]}}